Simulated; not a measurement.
{"series": "Core-level shifts of the host's atoms around a guest on a site of O next to Sr on a site of La in rhombohedral LaAlO₃", "what_changes": "the guest and the charge, and with them at times the shape or the kind of site", "about": "These values are gathered from the members' own records, and the series may have further members that aren't given here. A pair of members is compared in the methods that have both. The methods disagree on it if two put it in opposite orders, each by more than any stated margin, and it's otherwise too close to tell if one is within that margin. Signs are counted likewise. A percentage is null where the mean size is within the margin. Agreement between methods doesn't show that they're right.", "quantities": [{"quantity": "the O 1s shift of any O that is bonded to H, or else of the defect's own O, or else of the one whose bonds it changes most, or if our count of bonds finds none, of the one within 5.5 Å that has the largest initial-state shift, against its own site in the perfect crystal (or, if it's on none, the mean of the sites), in eV", "methods_and_checks": ["Each is a ΔSCF shift in VASP, with a whole core hole, on r²SCAN's structure in a cell of 160 sites, and is positive for a higher binding energy. A small v is a vacancy. This method missed its lab check: r²SCAN's shifts of hosts' atoms were a mean 56% off those measured for the same bonds at surfaces, at interfaces and in films, mostly too large at charged defects and too small at neutral ones, and its shifts of guests were 89% off. That of Si–H in silicon had the wrong sign, and no metal's line was checked."], "members": [{"member": "F_O–Sr_La(0)", "note": "The O is on or near a site of its own, 2.6 Å from the nearest part of the defect, and has 2 Al at 1.89 Å, 3 La at 2.57 to 2.76 Å and 1 Sr at 2.61 Å.", "r²SCAN": -0.08, "HSE06": -0.1, "PBEsol": -0.08}, {"member": "N_O–Sr_La(+2)", "note": "The O is on or near a site of its own, 1.5 Å from the nearest part of the defect, and has 1 N at 1.46 Å, 1 Al at 1.97 Å, 3 La at 2.60 to 3.10 Å and 1 Sr at 2.74 Å.", "r²SCAN": 2.61, "HSE06": 2.66, "PBEsol": 2.51}], "agreement": {"margin": 0.1, "all methods": {"on_each_member's_sign": {"agree": 1, "disagree": 0, "too_close_to_tell": 1}, "on_each_pair's_order": {"agree": 1, "disagree": 0}}, "HSE06 against r²SCAN": {"on_each_member's_sign": {"agree": 1, "disagree": 0, "too_close_to_tell": 1}, "on_each_pair's_order": {"agree": 1, "disagree": 0}, "mean_difference": 0.015, "mean_absolute_difference_as_percent_of_the_mean_size": 2.6, "mean_absolute_difference_in_changes_between_members_as_percent_of_their_mean_size": 2.6}, "PBEsol against r²SCAN": {"on_each_member's_sign": {"agree": 1, "disagree": 0, "too_close_to_tell": 1}, "on_each_pair's_order": {"agree": 1, "disagree": 0}, "mean_difference": -0.05, "mean_absolute_difference_as_percent_of_the_mean_size": 3.7, "mean_absolute_difference_in_changes_between_members_as_percent_of_their_mean_size": 3.7}}}]}